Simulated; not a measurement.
{"property": "segregation of a dopant, solute or vacancy to a planar fault", "host": "Cu", "host_structure": "fcc", "fault": "coherent twin boundary on (1 1 1)", "guest": "interstitial F", "series": ["Interstitials at the coherent twin boundary on (1 1 1) in fcc Cu"], "definition": "A segregation energy is that of the cell with the guest at a site, less that with it at the reference, 7.7 Å from the fault's middle. A negative one means that the fault binds the guest.", "method": "r²SCAN, with plane waves and PAW, in a fixed periodic cell of 192 sites, in which the faults lie 17 Å apart and the guest 8.8 Å from its images. The learned potential PET-MAD, which knows no charge, relaxed 12 starts, in the empty spheres near the fault and far from it. r²SCAN relaxed every atom from 6 starts, among them the potential's lowest forms, keeping each start's symmetry. The plane waves faded out smoothly about a cutoff of 570 eV, with Gaussian smearing of 0.2 eV, and energies are taken to zero width. It was relaxed on 4×4×1 k-points, and its energy is on 7×7×2. The DFT code's search for lower electronic states ran on each final structure, on the coarser mesh, and included magnetic ones. PBEsol and RPBE repeated the main sites as single points on r²SCAN's structures, at 510 and 510 eV. The structures were scaled by 0.997 for PBEsol and 1.027 for RPBE, which brings the pure host to that functional's own volume. There is no spin–orbit coupling, and no vibration or temperature. Neighbours are listed out to 3.08 Å, or to 1.22 times the nearest one's distance if that is more.", "known_errors": "These segregation energies haven't been checked against measurements. Wider or longer cells, or denser k-meshes, moved the energies of ten substitutional solutes in nonmagnetic elemental metals by 0.005 eV (5%) on average, and at most by 0.02. Larger cells weren't tried in compounds. A search with three times the starts and no symmetry changed one of 13 cases drawn at random, none of them an interstitial, by over 0.01 eV. That was Ni in TiN, by 0.06, which can leave its site in several directions. A metal's expansion is an estimate, corrected by the finer mesh's stress and a guessed stiffness, and can differ by 0.05 Å from its relaxed structure's.", "segregation_energy_on_the_lowest_site_found_in_the_fault's_own_layers_eV": {"r2SCAN": -0.134, "PBEsol": -0.118, "RPBE": -0.096}, "agreement": "The methods agree on the sign. They span 0.038, or 33% of their mean size.", "sites": [{"height_ang": -0.92, "segregation_energy_eV": {"r2SCAN": -0.134, "PBEsol": -0.118, "RPBE": -0.096}, "r2SCAN": {"neighbours_ang": "3 Cu at 2.026, 3 Cu at 2.097, 3 Cu at 3.053", "bader_charge_e": -0.8, "segregation_on_the_coarser_mesh_eV": -0.138}}, {"height_ang": -1.47, "segregation_energy_eV": {"r2SCAN": -0.042}, "r2SCAN": {"neighbours_ang": "1 Cu at 1.917, 3 Cu at 1.934, 6 Cu at 2.958, 3 Cu at 2.968", "bader_charge_e": -0.76, "segregation_on_the_coarser_mesh_eV": -0.049}}, {"height_ang": -2.65, "segregation_energy_eV": {"r2SCAN": -0.004}, "r2SCAN": {"neighbours_ang": "1 Cu at 1.919, 3 Cu at 1.931, 6 Cu at 2.963, 3 Cu at 2.971", "bader_charge_e": -0.76, "segregation_on_the_coarser_mesh_eV": -0.012}}, {"height_ang": -4.72, "segregation_energy_eV": {"r2SCAN": 0.011}, "r2SCAN": {"neighbours_ang": "1 Cu at 1.917, 3 Cu at 1.932, 6 Cu at 2.961, 3 Cu at 2.971", "bader_charge_e": -0.76, "segregation_on_the_coarser_mesh_eV": 0.004}}, {"height_ang": -7.23, "segregation_energy_eV": {"r2SCAN": 0.011}, "r2SCAN": {"neighbours_ang": "6 Cu at 2.057", "bader_charge_e": -0.8, "segregation_on_the_coarser_mesh_eV": 0.018}}, {"height_ang": -7.68, "role": "the reference", "stands_at_eV": 0.0, "r2SCAN": {"neighbours_ang": "1 Cu at 1.918, 3 Cu at 1.932, 6 Cu at 2.961, 3 Cu at 2.970", "bader_charge_e": -0.76}}], "relaxation_volume_at_the_reference_from_the_cell's_pressure_r2SCAN_ang3": 16.3, "clean_fault_r2SCAN": {"energy_mJ_per_m2": 24.3, "expansion_along_the_normal_ang": 0.01, "volume_for_each_site_ang3": 11.43}, "perfect_crystal_r2SCAN": {"space_group": "Fm-3m (225)", "unstrained_cell_to_which_the_indices_refer": {"a_ang": 3.576, "b_ang": 3.576, "c_ang": 3.576, "alpha": 90.0, "beta": 90.0, "gamma": 90.0}, "bulk_modulus_at_fixed_shape_and_sites_GPa": 162}, "structures_r2SCAN": {"about": "The atoms are those nearest the guest, in Å from it, with z along the fault's normal.", "cell_ang": [[7.585, -4.379, 0.0], [0.0, 8.759, 0.0], [0.0, 0.0, 33.043]], "at_a_height_of_-0.92_ang": ["F 0.000 0.000 0.000", "Cu 1.460 0.843 1.124", "Cu 0.000 -1.686 1.124", "Cu -1.460 0.843 1.124", "Cu -1.398 -0.807 -1.339", "Cu 0.000 1.614 -1.339", "Cu 1.398 -0.807 -1.339", "Cu -2.521 -1.455 0.921", "Cu 2.521 -1.455 0.921", "Cu 0.000 2.910 0.921", "Cu 2.533 1.462 -1.164", "Cu 0.000 -2.925 -1.164", "Cu -2.533 1.462 -1.164", "Cu 0.000 0.000 -3.286", "Cu -1.266 -0.731 3.061", "Cu 0.000 1.461 3.061", "Cu 1.266 -0.731 3.061", "Cu 1.274 -3.696 0.925", "Cu -2.564 2.951 0.925", "Cu -1.278 3.663 -1.164", "Cu 2.533 -2.939 -1.164", "Cu 1.294 2.197 -3.285", "Cu 2.550 0.022 -3.285", "Cu -1.256 -2.219 -3.285", "Cu 1.256 -2.219 -3.285", "Cu -2.550 0.022 -3.285", "Cu -1.294 2.197 -3.285", "Cu 2.582 1.490 3.089", "Cu 0.000 -2.981 3.089", "Cu -2.582 1.490 3.089"], "at_the_reference": ["F 0.000 0.000 0.000", "Cu 0.000 0.000 1.918", "Cu -1.537 0.887 -0.764", "Cu 0.000 -1.774 -0.764", "Cu 1.537 0.887 -0.764", "Cu 1.276 2.207 1.507", "Cu 2.549 0.001 1.507", "Cu -1.273 -2.208 1.507", "Cu 1.273 -2.208 1.507", "Cu -2.549 0.001 1.507", "Cu -1.276 2.207 1.507", "Cu -2.519 -1.454 -0.601", "Cu 2.519 -1.454 -0.601", "Cu 0.000 2.908 -0.601", "Cu -1.267 -0.732 -2.725", "Cu 0.000 1.463 -2.725", "Cu 1.267 -0.732 -2.725", "Cu -2.583 2.970 -0.588", "Cu 1.281 -3.722 -0.588", "Cu -1.324 -0.764 3.676", "Cu 0.000 1.529 3.676", "Cu 1.324 -0.764 3.676", "Cu 2.590 1.496 -2.766", "Cu 0.000 -2.991 -2.766", "Cu -2.590 1.496 -2.766", "Cu 2.515 1.452 3.568", "Cu 0.000 -2.904 3.568", "Cu -2.515 1.452 3.568", "Cu -3.787 -2.187 1.491", "Cu 0.000 4.373 1.491"]}, "run_times": ["r²SCAN relaxation of the perfect crystal, in the DFT code (1 atoms): 12 s on 8 vCPUs (AMD EPYC).", "r²SCAN relaxation of a fault, with single points of it and of the perfect crystal, in the DFT code, in which at least one calculation stopped for want of memory (16 atoms): 551 s on 16 vCPUs (AMD EPYC).", "a search of a guest's sites and forms on the learned potential PET-MAD (192 atoms): 130 s on 16 vCPUs (AMD EPYC).", "r²SCAN runs of the wide cell without a guest, in the DFT code, 2 runs (192 atoms): 81 to 359 s each on 16 vCPUs (AMD EPYC).", "r²SCAN relaxation and single point of a guest at one site, in the DFT code, 6 runs (193 atoms): 1,005 to 2,300 s each on 32 vCPUs (AMD EPYC, Intel Xeon).", "PBEsol search for the perfect crystal's volume, in the DFT code (1 atoms): 4 s on 8 vCPUs (AMD EPYC).", "PBEsol single points on r²SCAN's structures, in the DFT code (193 atoms): 903 s on 16 vCPUs (AMD EPYC).", "PBEsol single points on r²SCAN's structures, in the DFT code (193 atoms): 869 s on 32 vCPUs (AMD EPYC).", "RPBE search for the perfect crystal's volume, in the DFT code (1 atoms): 6 s on 8 vCPUs (AMD EPYC).", "RPBE single points on r²SCAN's structures, in the DFT code (193 atoms): 956 s on 16 vCPUs (AMD EPYC).", "RPBE single points on r²SCAN's structures, in the DFT code (193 atoms): 996 s on 32 vCPUs (AMD EPYC)."]}